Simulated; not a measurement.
{"formula": "RaU2O7", "space_group": "I4_1/amd", "property": "orbital make-up of the electronic states", "method": {"name": "r²SCAN, with Löwdin's projections of the states", "program": "our DFT code", "known_error": "In our tests on 61 crystals, our DFT code and VASP agreed within 0.05 eV on a centre and 1 point on a share nine times in ten, but another choice of orbitals often changes a share by 10 to 60% of itself, and typically moves a centre by 0.1 eV, or by 0.3 for an early metal's d and 0.7 for a metal's p."}, "notes": ["Our DFT code projects the states on free atoms' orbitals, made orthogonal by Löwdin's method, and our own script averages over energy, so counts and shares are approximate.", "A shell's centre is the mean energy of the middle 80% of its filled states, over all its element's atoms, and its marks are the means around their 10% and 90% points. Its count includes its share of the bonds, so a formally empty shell has one too.", "What a shell has below the lowest energy that is counted, as in the 2s bands of N, O and F, is left out, so its count can be short.", "Energies are from the valence-band top, and states are counted down to −12 eV. A shell may have gaps between its marks, so its centre is a mean and needn't be a level. Weight in a distant band can pull a mark far out, and the centre too.", "In reality the 5f states of U are much changed by spin–orbit coupling and by correlation, which are left out, so their figures are only a rough guide.", "The shares of the highest filled and the lowest empty state are means over any states that are degenerate with them. Those within 0.3 eV can differ, since a flatter band nearby can outweigh that state.", "The rest of the states lies in shells that aren't named, such as most elements' outer s, or in no orbital, as between the atoms. Most metals' empty p shells aren't projected on, so their neighbours' counts and shares take in part of that weight.", "The empty d shell of Ra is projected on for the shares, and not for the counts.", "The d shells of Ra and U are wide enough to take in part of the neighbours' states, so their weight in the filled states can be too high.", "The remaining notes are on the crystal's structure and ground state.", "Nearly all the compounds of Ra from which the hull is built are copies of like elements' compounds, so a missing competing phase is likelier than usual.", "Where empty 5f levels set the gap, that in r²SCAN can be far narrower than a hybrid functional's, and we haven't tested it against measurement.", "With spin–orbit coupling a gap in r²SCAN is usually too narrow, so it needn't be nearer the real one than the gap without."], "structure": {"origin_choice": 2, "cell": {"a": 7.221, "c": 12.074}, "sites": [["Ra", "4a", 0, 0.75, 0.125], ["U", "8d", 0, 0, 0.5], ["O", "4b", 0, 0.25, 0.375], ["O", "8e", 0, 0.25, 0.155], ["O", "16f", 0.2414, 0, 0]], "relaxed_in": "r²SCAN", "starting_structure": "a guess, made by putting other elements into another crystal's structure, with its cell estimated from like compounds, by learned potentials and a fit to DFT's volumes"}, "values": {"filled_shells": {"U 6d": {"electrons_per_atom": 1.7, "centre_eV": -3.23, "lower_mark_eV": -4.2, "upper_mark_eV": -1.7}, "U 5f": {"electrons_per_atom": 2.6, "centre_eV": -1.67, "lower_mark_eV": -2.9, "upper_mark_eV": -0.3}, "O 2p": {"electrons_per_atom": 4.5, "centre_eV": -2.17, "lower_mark_eV": -3.7, "upper_mark_eV": -0.5}}, "shares_within_0.3_eV_of_the_valence_band_top_percent": {"O 2p": 69, "U 5f": 21, "Ra 6d": 1, "U 6d": 1, "the rest": 8}, "shares_within_0.3_eV_of_the_conduction_band_bottom_percent": {"U 5f": 98, "O 2p": 1}, "shares_of_the_highest_filled_state_percent": {"O 2p": 63, "U 5f": 27, "the rest": 10}, "shares_of_the_lowest_empty_state_percent": {"U 5f": 99}}, "ground_state": {"method": "r²SCAN", "program": "our DFT code", "energy_above_hull_meV_per_atom": 0, "magnetic_order": "none"}, "run_times": {"this_property": ["Our DFT code, r²SCAN single point with density of states, 2 runs (20 atoms, 4×4×4 k-mesh, 9×9×9 k-mesh for the density of states): 30 to 51 s each on 16 vCPUs (Intel Xeon).", "Of these, the runs added for the analysis of the shells (methods run: r²SCAN) used 14 vCPU-minutes.", "Of these, the runs added for the analysis of the band edges (methods run: r²SCAN) used 8.0 vCPU-minutes.", "A calculation may also rest on runs that weren't added for it."]}}